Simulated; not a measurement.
{"formula": "YSi3N5", "space_group": "P2_12_12_1", "property": "Raman spectrum", "method": {"name": "harmonic modes at Γ, from force constants, Born charges and Raman tensors by perturbation theory in r²SCAN, with Placzek's formula for a powder's areas at 532 nm and 300 K, off resonance", "program": "The DFT code, with our own scripts for the modes, their symmetries and their areas", "known_error": "In our tests on 40 insulators, half of 110 measured Raman lines were met within 1.4%, and nine in ten within 7%; the line of largest area was the one that is measured strongest in 8 of 10 crystals (whose spectra we took from memory), and no efficiency was set against a measured one."}, "notes": ["Strongest means of largest area. Widths aren't calculated, and a narrow line may stand taller.", "Only a few kinds of bond are examined in naming a mode's motion, so it may also stretch others.", "Stability away from Γ wasn't calculated.", "The remaining notes are on the crystal's structure and ground state.", "The gap in r²SCAN is typically 20 to 30% too narrow, by our tests."], "values": {"lines_allowed_by_symmetry": 105, "strongest_line_cm-1": 132, "strongest_line_percent_of_area": 25, "strongest_line_efficiency_1e-9_per_cm_per_sr": 92, "total_efficiency_1e-9_per_cm_per_sr": 370, "lines": [{"frequency_cm-1": 96, "symmetry": "B1", "area_percent_of_strongest": 10, "kinetic_energy_and_motion": "N 46%, Y 40%"}, {"frequency_cm-1": 98, "symmetry": "B3", "area_percent_of_strongest": 2, "kinetic_energy_and_motion": "N 48%, Y 38%"}, {"frequency_cm-1": 105, "symmetry": "A", "area_percent_of_strongest": 8, "kinetic_energy_and_motion": "Y 96%"}, {"frequency_cm-1": 107, "symmetry": "B2", "area_percent_of_strongest": 20, "kinetic_energy_and_motion": "Y 78%"}, {"frequency_cm-1": 112, "symmetry": "A", "area_percent_of_strongest": 6, "kinetic_energy_and_motion": "Y 57%, N 23%, Si 20%"}, {"frequency_cm-1": 125, "symmetry": "B1", "area_percent_of_strongest": 1, "kinetic_energy_and_motion": "Y 54%, N 34%"}, {"frequency_cm-1": 132, "symmetry": "A", "area_percent_of_strongest": 100, "kinetic_energy_and_motion": "Y 97%"}, {"frequency_cm-1": 136, "symmetry": "B2", "area_percent_of_strongest": 4, "kinetic_energy_and_motion": "Y 73%"}, {"frequency_cm-1": 138, "symmetry": "B1", "area_percent_of_strongest": 2, "kinetic_energy_and_motion": "Y 82%"}, {"frequency_cm-1": 146, "symmetry": "B2", "area_percent_of_strongest": 11, "kinetic_energy_and_motion": "Y 48%, N 47%"}, {"frequency_cm-1": 147, "symmetry": "B3", "area_percent_of_strongest": 5, "kinetic_energy_and_motion": "Y 90%"}, {"frequency_cm-1": 167, "symmetry": "A", "area_percent_of_strongest": 6, "kinetic_energy_and_motion": "N 40%, Si 31%, Y 29%"}, {"frequency_cm-1": 178, "symmetry": "B1", "area_percent_of_strongest": "<1", "kinetic_energy_and_motion": "Si 36%, N 32%, Y 31%"}, {"frequency_cm-1": 184, "symmetry": "B3", "area_percent_of_strongest": "<1", "kinetic_energy_and_motion": "Y 91%"}, {"frequency_cm-1": 206, "symmetry": "B2", "area_percent_of_strongest": 8, "kinetic_energy_and_motion": "N 51%, Si 28%, Y 21%"}, {"frequency_cm-1": 215, "symmetry": "B1", "area_percent_of_strongest": "<1", "kinetic_energy_and_motion": "N 46%, Y 35%, Si 19%"}, {"frequency_cm-1": 217, "symmetry": "B2", "area_percent_of_strongest": 2, "kinetic_energy_and_motion": "N 43%, Y 32%, Si 25%"}, {"frequency_cm-1": 220, "symmetry": "B3", "area_percent_of_strongest": 2, "kinetic_energy_and_motion": "N 46%, Y 27%, Si 27%"}, {"frequency_cm-1": 247, "symmetry": "A", "area_percent_of_strongest": 1, "kinetic_energy_and_motion": "N 71%, Si 29%"}, {"frequency_cm-1": 251, "symmetry": "B3", "area_percent_of_strongest": 4, "kinetic_energy_and_motion": "N 75%, Si 23%"}, {"frequency_cm-1": 259, "symmetry": "B1", "area_percent_of_strongest": "<1", "kinetic_energy_and_motion": "Si 50%, N 42%"}, {"frequency_cm-1": 260, "symmetry": "A", "area_percent_of_strongest": "<1", "kinetic_energy_and_motion": "N 64%, Si 34%"}, {"frequency_cm-1": 268, "symmetry": "B2", "area_percent_of_strongest": 7, "kinetic_energy_and_motion": "Si 51%, N 44%"}, {"frequency_cm-1": 276, "symmetry": "A", "area_percent_of_strongest": 12, "kinetic_energy_and_motion": "N 70%, Si 24%"}, {"frequency_cm-1": 279, "symmetry": "A", "area_percent_of_strongest": 5, "kinetic_energy_and_motion": "N 55%, Si 42%"}, {"frequency_cm-1": 287, "symmetry": "B3", "area_percent_of_strongest": 3, "kinetic_energy_and_motion": "N 65%, Si 31%"}, {"frequency_cm-1": 298, "symmetry": "B2", "area_percent_of_strongest": 2, "kinetic_energy_and_motion": "Si 50%, N 47%"}, {"frequency_cm-1": 304, "symmetry": "A", "area_percent_of_strongest": 9, "kinetic_energy_and_motion": "Si 66%, N 34%"}, {"frequency_cm-1": 320, "symmetry": "B3", "area_percent_of_strongest": "<1", "kinetic_energy_and_motion": "N 54%, Si 43%"}, {"frequency_cm-1": 331, "symmetry": "B1", "area_percent_of_strongest": 5, "kinetic_energy_and_motion": "N 81%, Si 18%"}, {"frequency_cm-1": 339, "symmetry": "B3", "area_percent_of_strongest": "<1", "kinetic_energy_and_motion": "Si 54%, N 45%"}, {"frequency_cm-1": 361, "symmetry": "A", "area_percent_of_strongest": 12, "kinetic_energy_and_motion": "N 75%, Si 21%"}, {"frequency_cm-1": 370, "symmetry": "B1", "area_percent_of_strongest": "<1", "kinetic_energy_and_motion": "N 55%, Si 43%"}, {"frequency_cm-1": 372, "symmetry": "B3", "area_percent_of_strongest": "<1", "kinetic_energy_and_motion": "N 71%, Si 28%"}, {"frequency_cm-1": 375, "symmetry": "B2", "area_percent_of_strongest": 6, "kinetic_energy_and_motion": "N 73%, Si 26%"}, {"frequency_cm-1": 391, "symmetry": "B2", "area_percent_of_strongest": 1, "kinetic_energy_and_motion": "N 50%, Si 49%"}, {"frequency_cm-1": 397, "symmetry": "B1", "area_percent_of_strongest": 4, "kinetic_energy_and_motion": "N 72%, Si 26%"}, {"frequency_cm-1": 398, "symmetry": "A", "area_percent_of_strongest": 3, "kinetic_energy_and_motion": "N 53%, Si 46%"}, {"frequency_cm-1": 413, "symmetry": "B3", "area_percent_of_strongest": 3, "kinetic_energy_and_motion": "Si 57%, N 43%"}, {"frequency_cm-1": 416, "symmetry": "B1", "area_percent_of_strongest": 1, "kinetic_energy_and_motion": "N 69%, Si 29%"}, {"frequency_cm-1": 417, "symmetry": "A", "area_percent_of_strongest": 8, "kinetic_energy_and_motion": "N 70%, Si 29%"}, {"frequency_cm-1": 417, "symmetry": "B2", "area_percent_of_strongest": 3, "kinetic_energy_and_motion": "N 72%, Si 28%"}, {"frequency_cm-1": 431, "symmetry": "B3", "area_percent_of_strongest": "<1", "kinetic_energy_and_motion": "N 57%, Si 42%"}, {"frequency_cm-1": 435, "symmetry": "B2", "area_percent_of_strongest": 1, "kinetic_energy_and_motion": "N 80%, Si 19%"}, {"frequency_cm-1": 442, "symmetry": "B1", "area_percent_of_strongest": "<1", "kinetic_energy_and_motion": "N 57%, Si 41%"}, {"frequency_cm-1": 454, "symmetry": "B3", "area_percent_of_strongest": 1, "kinetic_energy_and_motion": "Si 57%, N 43%"}, {"frequency_cm-1": 459, "symmetry": "B2", "area_percent_of_strongest": 3, "kinetic_energy_and_motion": "Si 50%, N 50%"}, {"frequency_cm-1": 463, "symmetry": "A", "area_percent_of_strongest": 3, "kinetic_energy_and_motion": "N 57%, Si 43%"}, {"frequency_cm-1": 475, "symmetry": "B1", "area_percent_of_strongest": 1, "kinetic_energy_and_motion": "Si 69%, N 31%"}, {"frequency_cm-1": 479, "symmetry": "B3", "area_percent_of_strongest": 3, "kinetic_energy_and_motion": "N 60%, Si 40%"}, {"frequency_cm-1": 494, "symmetry": "A", "area_percent_of_strongest": 7, "kinetic_energy_and_motion": "Si 51%, N 49%"}, {"frequency_cm-1": 498, "symmetry": "B2", "area_percent_of_strongest": "<1", "kinetic_energy_and_motion": "Si 50%, N 50%"}, {"frequency_cm-1": 511, "symmetry": "B3", "area_percent_of_strongest": "<1", "kinetic_energy_and_motion": "Si 57%, N 43%"}, {"frequency_cm-1": 512, "symmetry": "B1", "area_percent_of_strongest": "<1", "kinetic_energy_and_motion": "Si 53%, N 47%"}, {"frequency_cm-1": 514, "symmetry": "A", "area_percent_of_strongest": 5, "kinetic_energy_and_motion": "Si 55%, N 45%"}, {"frequency_cm-1": 519, "symmetry": "B1", "area_percent_of_strongest": "<1", "kinetic_energy_and_motion": "N 63%, Si 35%"}, {"frequency_cm-1": 529, "symmetry": "B2", "area_percent_of_strongest": "<1", "kinetic_energy_and_motion": "N 61%, Si 39%"}, {"frequency_cm-1": 562, "symmetry": "B3", "area_percent_of_strongest": "<1", "kinetic_energy_and_motion": "N 70%, Si 29%"}, {"frequency_cm-1": 564, "symmetry": "A", "area_percent_of_strongest": 9, "kinetic_energy_and_motion": "Si 63%, N 37%"}, {"frequency_cm-1": 580, "symmetry": "A", "area_percent_of_strongest": 7, "kinetic_energy_and_motion": "N 55%, Si 45%"}, {"frequency_cm-1": 583, "symmetry": "B2", "area_percent_of_strongest": 1, "kinetic_energy_and_motion": "Si 55%, N 45%"}, {"frequency_cm-1": 586, "symmetry": "B3", "area_percent_of_strongest": 3, "kinetic_energy_and_motion": "Si 65%, N 34%"}, {"frequency_cm-1": 600, "symmetry": "B1", "area_percent_of_strongest": "<1", "kinetic_energy_and_motion": "Si 52%, N 48%"}, {"frequency_cm-1": 630, "symmetry": "B1", "area_percent_of_strongest": "<1", "kinetic_energy_and_motion": "Si 71%, N 29%"}, {"frequency_cm-1": 636, "symmetry": "B2", "area_percent_of_strongest": "<1", "kinetic_energy_and_motion": "Si 78%, N 22%"}, {"frequency_cm-1": 664, "symmetry": "A", "area_percent_of_strongest": 14, "kinetic_energy_and_motion": "Si 73%, N 26%"}, {"frequency_cm-1": 676, "symmetry": "B3", "area_percent_of_strongest": 1, "kinetic_energy_and_motion": "Si 61%, N 39%"}, {"frequency_cm-1": 682, "symmetry": "B2", "area_percent_of_strongest": 4, "kinetic_energy_and_motion": "Si 69%, N 31%"}, {"frequency_cm-1": 695, "symmetry": "B1", "area_percent_of_strongest": "<1", "kinetic_energy_and_motion": "Si 62%, N 37%"}, {"frequency_cm-1": 724, "symmetry": "A", "area_percent_of_strongest": 11, "kinetic_energy_and_motion": "N 55%, Si 45%; stretches Si–N"}, {"frequency_cm-1": 728, "symmetry": "B1", "area_percent_of_strongest": 1, "kinetic_energy_and_motion": "N 56%, Si 44%"}, {"frequency_cm-1": 740, "symmetry": "B2", "area_percent_of_strongest": 2, "kinetic_energy_and_motion": "Si 56%, N 44%; stretches Si–N"}, {"frequency_cm-1": 743, "symmetry": "B3", "area_percent_of_strongest": "<1", "kinetic_energy_and_motion": "Si 60%, N 40%; stretches Si–N"}, {"frequency_cm-1": 764, "symmetry": "B3", "area_percent_of_strongest": "<1", "kinetic_energy_and_motion": "N 82%, Si 18%; stretches Si–N"}, {"frequency_cm-1": 771, "symmetry": "B2", "area_percent_of_strongest": "<1", "kinetic_energy_and_motion": "N 79%, Si 21%; stretches Si–N"}, {"frequency_cm-1": 772, "symmetry": "A", "area_percent_of_strongest": "<1", "kinetic_energy_and_motion": "N 72%, Si 28%; stretches Si–N"}, {"frequency_cm-1": 774, "symmetry": "B1", "area_percent_of_strongest": "<1", "kinetic_energy_and_motion": "N 79%, Si 21%; stretches Si–N"}, {"frequency_cm-1": 783, "symmetry": "B1", "area_percent_of_strongest": "<1", "kinetic_energy_and_motion": "N 51%, Si 49%; stretches Si–N"}, {"frequency_cm-1": 807, "symmetry": "B2", "area_percent_of_strongest": "<1", "kinetic_energy_and_motion": "N 66%, Si 34%; stretches Si–N"}, {"frequency_cm-1": 810, "symmetry": "A", "area_percent_of_strongest": 6, "kinetic_energy_and_motion": "N 52%, Si 48%; stretches Si–N"}, {"frequency_cm-1": 838, "symmetry": "B3", "area_percent_of_strongest": "<1", "kinetic_energy_and_motion": "N 62%, Si 38%; stretches Si–N"}, {"frequency_cm-1": 846, "symmetry": "A", "area_percent_of_strongest": "<1", "kinetic_energy_and_motion": "N 83%, Si 17%; stretches Si–N"}, {"frequency_cm-1": 852, "symmetry": "B3", "area_percent_of_strongest": "<1", "kinetic_energy_and_motion": "N 74%, Si 26%; stretches Si–N"}, {"frequency_cm-1": 857, "symmetry": "B2", "area_percent_of_strongest": "<1", "kinetic_energy_and_motion": "N 73%, Si 27%; stretches Si–N"}, {"frequency_cm-1": 861, "symmetry": "B1", "area_percent_of_strongest": 2, "kinetic_energy_and_motion": "N 72%, Si 28%; stretches Si–N"}, {"frequency_cm-1": 886, "symmetry": "B1", "area_percent_of_strongest": "<1", "kinetic_energy_and_motion": "N 85%, Si 15%; stretches Si–N"}, {"frequency_cm-1": 901, "symmetry": "B2", "area_percent_of_strongest": "<1", "kinetic_energy_and_motion": "N 86%; stretches Si–N"}, {"frequency_cm-1": 913, "symmetry": "A", "area_percent_of_strongest": 2, "kinetic_energy_and_motion": "N 77%, Si 23%; stretches Si–N"}, {"frequency_cm-1": 923, "symmetry": "B3", "area_percent_of_strongest": "<1", "kinetic_energy_and_motion": "N 83%, Si 17%; stretches Si–N"}, {"frequency_cm-1": 923, "symmetry": "A", "area_percent_of_strongest": "<1", "kinetic_energy_and_motion": "N 83%, Si 17%; stretches Si–N"}, {"frequency_cm-1": 949, "symmetry": "B3", "area_percent_of_strongest": "<1", "kinetic_energy_and_motion": "N 78%, Si 21%; stretches Si–N"}, {"frequency_cm-1": 951, "symmetry": "B1", "area_percent_of_strongest": "<1", "kinetic_energy_and_motion": "N 83%, Si 17%; stretches Si–N"}, {"frequency_cm-1": 954, "symmetry": "B2", "area_percent_of_strongest": "<1", "kinetic_energy_and_motion": "N 86%; stretches Si–N"}, {"frequency_cm-1": 996, "symmetry": "B3", "area_percent_of_strongest": "<1", "kinetic_energy_and_motion": "N 86%; stretches Si–N"}, {"frequency_cm-1": 1004, "symmetry": "A", "area_percent_of_strongest": "<1", "kinetic_energy_and_motion": "N 84%, Si 16%; stretches Si–N"}, {"frequency_cm-1": 1009, "symmetry": "B1", "area_percent_of_strongest": "<1", "kinetic_energy_and_motion": "N 84%, Si 16%; stretches Si–N"}, {"frequency_cm-1": 1021, "symmetry": "B2", "area_percent_of_strongest": "<1", "kinetic_energy_and_motion": "N 81%, Si 19%; stretches Si–N"}, {"frequency_cm-1": 1031, "symmetry": "B2", "area_percent_of_strongest": "<1", "kinetic_energy_and_motion": "N 80%, Si 20%; stretches Si–N"}, {"frequency_cm-1": 1042, "symmetry": "B1", "area_percent_of_strongest": "<1", "kinetic_energy_and_motion": "N 81%, Si 19%; stretches Si–N"}, {"frequency_cm-1": 1045, "symmetry": "A", "area_percent_of_strongest": 3, "kinetic_energy_and_motion": "N 81%, Si 19%; stretches Si–N"}, {"frequency_cm-1": 1093, "symmetry": "B3", "area_percent_of_strongest": 8, "kinetic_energy_and_motion": "N 77%, Si 22%; stretches Si–N"}, {"frequency_cm-1": 1167, "symmetry": "A", "area_percent_of_strongest": 3, "kinetic_energy_and_motion": "N 86%; stretches Si–N"}, {"frequency_cm-1": 1174, "symmetry": "B3", "area_percent_of_strongest": "<1", "kinetic_energy_and_motion": "N 85%; stretches Si–N"}, {"frequency_cm-1": 1204, "symmetry": "B1", "area_percent_of_strongest": "<1", "kinetic_energy_and_motion": "N 83%, Si 17%; stretches Si–N"}, {"frequency_cm-1": 1224, "symmetry": "B2", "area_percent_of_strongest": "<1", "kinetic_energy_and_motion": "N 81%, Si 19%; stretches Si–N"}], "optical_modes_by_where_symmetry_allows_them": {"Raman": "27A", "Raman and infrared": "26B1 + 26B2 + 26B3"}, "mean_electronic_permittivity": 4.81}, "structure": {"cell": {"a": 4.715, "b": 7.74, "c": 11.158}, "sites": [["Y", "4a", 0.0034, 0.0536, 0.3201], ["Si", "4a", 0.0039, 0.7914, 0.5824], ["Si", "4a", 0.0318, 0.6626, 0.8354], ["Si", "4a", 0.0412, 0.9634, 0.0399], ["N", "4a", 0.0782, 0.8431, 0.9163], ["N", "4a", 0.1812, 0.8819, 0.1693], ["N", "4a", 0.183, 0.7045, 0.6994], ["N", "4a", 0.2048, 0.4782, 0.9002], ["N", "4a", 0.2275, 0.1452, 0.9839]], "relaxed_in": "r²SCAN", "starting_structure": "a guess, made by putting other elements into another crystal's structure, and relaxing or resizing it with learned potentials"}, "ground_state": {"method": "r²SCAN", "program": "dft", "energy_above_hull_meV_per_atom": 31, "magnetic_order": "none"}, "notes_on_the_results": {"notes": ["In the vibration at 132 cm⁻¹, with the largest move of an atom taken as 0.1 Å, the first-order changes of length include −0.05 to +0.08 Å for Y–N (2.30 to 2.74 Å long, and changing most at 2.74).", "For the three strongest lines, the sites with at least 15% of the kinetic energy are: Y (97%) in the A line at 132 cm⁻¹; Y (78%) in the B2 line at 107 cm⁻¹; Si2 (37%) and Si3 (27%) in the A line at 664 cm⁻¹. An element's sites are numbered in the structure's order.", "Polar modes are given at their transverse frequencies, with only the Raman area that is scattered within about 15 cm⁻¹ of those. Their longitudinal and oblique waves scatter at other frequencies, up to 1247 cm⁻¹, and are left out of the lines, the total and the shares."]}, "run_times": {"this_property": ["r²SCAN DFPT Γ-point phonons, permittivity and Born charges with their ground state (36 atoms, 30 k-points, further k-points of its own for the field's response): 2.4 min on 16 vCPUs (AMD EPYC).", "r²SCAN DFPT Raman tensors and χ⁽²⁾ with their ground state (36 atoms, 16 k-points, 30-point k-mesh for the density and further k-points of its own for the field's response): 2.8 min on 16 vCPUs (AMD EPYC).", "Together these used 84 vCPU-minutes."]}}